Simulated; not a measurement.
{"formula": "Ta10Ge6B", "space_group": "P-31m", "property": "Bader charges", "method": {"name": "r²SCAN, with Bader's analysis of the density", "program": "our DFT code", "known_error": "In our tests on over 100 crystals, our DFT code's and VASP's mean charges of an element differed by 0.01 e in the median, and by about 0.3 e at most, in perchlorates, where our DFT code's match a calculation with all the electrons."}, "notes": ["Sites are numbered by element in the order of the structure's list, and are given only where an element's atoms differ by 0.05 e or more.", "A Bader charge is not an oxidation state: in a salt it's usually smaller, and in an alloy it also counts how the atoms share the space.", "Our own script averages the atoms' charges, and gives any maximum of the density on a bond between two like atoms of a non-metal or metalloid to those atoms.", "Electrons between the atoms, as in an electride, count as an atom's unless the density has a maximum there.", "The values leave out spin–orbit coupling."], "structure": {"cell": {"a": 7.65, "c": 5.299}, "sites": [["Ta", "2c", "1/3", "2/3", 0], ["Ta", "2d", "1/3", "2/3", 0.5], ["Ta", "6k", 0.242, 0, 0.251], ["Ge", "6k", 0.3973, 0, 0.7465], ["B", "1a", 0, 0, 0]], "relaxed_in": "r²SCAN", "starting_structure": "a guess, made by putting other elements into another crystal's structure, and relaxing or resizing it with learned potentials"}, "values": {"mean_charges_e": {"Ta": 0.93, "Ge": -1.27, "B": -1.71}, "charges_of_unlike_sites_e": {"Ta1": 0.79, "Ta2": 0.74, "Ta3": 1.04}, "mean_basin_volumes_Å3": {"Ta": 14.9, "Ge": 17.9, "B": 12.0}}, "ground_state": {"method": "r²SCAN", "program": "our DFT code", "energy_above_hull_meV_per_atom": 0, "magnetic_order": "none"}, "run_times": {"this_property": ["Our DFT code, r²SCAN single point with Bader charges (17 atoms, 490 k-points): 22 s on 16 vCPUs (AMD EPYC)."]}}